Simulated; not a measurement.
{"series": "Wet etching by HO₂⁻, as an oxidant, with 3 further water molecules: Si(GeH₃)–GeH₃, with H or F on the centre", "what_changes": "the number of F groups on the centre", "about": "These values are gathered from the members' own records, and the series may have further members that aren't given here. A pair of members is compared in the methods that have both. The methods disagree on it if two put it in opposite orders, each by more than any stated margin, and it's otherwise too close to tell if one is within that margin. Signs are counted likewise. A percentage is null where the mean size is within the margin. Agreement between methods doesn't show that they're right.", "quantities": [{"quantity": "the free-energy barrier at 25 °C, in kJ/mol, as the largest rise from the separate reactants, their complex or an intermediate", "methods_and_checks": ["Each cluster is a free molecule, whose name gives the bond that breaks after a dash, or as atoms 1 and 2 of its SMILES, and one step's rate isn't a film's etch rate. The functionals' values are def2-TZVPD single points by PySCF 2.15.1, in SMD water unless another continuum is named, on B3LYP-D4's structures, which a learned potential proposed, and with B3LYP-D4's vibrations. Any CCSD(T) is Psi4 1.11's DLPNO, with MP2's correction to the basis limit and ωB97M-V's solvation. The separate reactants are the cluster alone, and the etchant with its waters, each at 1 mol/L but for water, which is pure. Every method's barrier is along the path whose top is the lowest found by ωB97M-V, though it may start from a minimum beside that path, and every method's highest free energy is on that same path, which needn't be the lowest by the other methods. These calculations missed their check against measurements. ωB97M-V's barriers are 13 kJ/mol (17%) off on average for molecules in water, and order 49 of 53 clearly different pairs rightly, but its differences are about as far off as the measured ones are large. Against films' etch rates it's 27 kJ/mol (30%) off for Si, Ge and their compounds, and 44 (54%) too low for metals' oxides. It orders only 24 of 35 clear pairs of films rightly, and wrongly makes nitride faster than silica in dilute HF, and Ge slower than Si in H₂O₂.", "In our oxidations by peroxides, ωB97M-V is on average 14 kJ/mol (about 12% of the barrier) above CCSD(T) at 100 highest saddles whose O–O is over 1.7 Å, by up to 49, but on average level with it at 292 shorter ones. So a barrier with a long O–O is probably too high, and its choice between two mechanisms with unlike O–O lengths is unreliable.", "The products' complex is the lowest oxidised form that was found, which may lie further steps beyond the last saddle."], "members": [{"member": "SiH₂(GeH₃)–GeH₃", "note": "Oxidation in several steps.", "ωB97M-V": 70.4, "PBE0-D3(BJ)": 60.3, "r²SCAN-D4": 41.1, "LC-ωPBE-D3(BJ)": 100.0, "CCSD(T)": 58.9, "ωB97M-V in C-PCM": 61.4}, {"member": "Si(GeH₃)F₂–GeH₃", "note": "Oxidation in several steps. Its record lists a doubt.", "ωB97M-V": 36.5, "PBE0-D3(BJ)": 40.6, "r²SCAN-D4": 34.9, "LC-ωPBE-D3(BJ)": 43.5, "ωB97M-V in C-PCM": 40.3}], "agreement": {"margin": 4.0, "all methods": {"on_each_member's_sign": {"agree": 2, "disagree": 0}, "on_each_pair's_order": {"agree": 1, "disagree": 0}}, "PBE0-D3(BJ) against ωB97M-V": {"on_each_member's_sign": {"agree": 2, "disagree": 0}, "on_each_pair's_order": {"agree": 1, "disagree": 0}, "mean_difference": -3.0, "mean_absolute_difference_as_percent_of_the_mean_size": 13.3, "mean_absolute_difference_in_changes_between_members_as_percent_of_their_mean_size": 41.9}, "r²SCAN-D4 against ωB97M-V": {"on_each_member's_sign": {"agree": 2, "disagree": 0}, "on_each_pair's_order": {"agree": 1, "disagree": 0}, "mean_difference": -15.5, "mean_absolute_difference_as_percent_of_the_mean_size": 28.9, "mean_absolute_difference_in_changes_between_members_as_percent_of_their_mean_size": 81.7}, "LC-ωPBE-D3(BJ) against ωB97M-V": {"on_each_member's_sign": {"agree": 2, "disagree": 0}, "on_each_pair's_order": {"agree": 1, "disagree": 0}, "mean_difference": 18.3, "mean_absolute_difference_as_percent_of_the_mean_size": 34.2, "mean_absolute_difference_in_changes_between_members_as_percent_of_their_mean_size": 66.7}, "ωB97M-V in C-PCM against ωB97M-V": {"on_each_member's_sign": {"agree": 2, "disagree": 0}, "on_each_pair's_order": {"agree": 1, "disagree": 0}, "mean_difference": -2.6, "mean_absolute_difference_as_percent_of_the_mean_size": 12.0, "mean_absolute_difference_in_changes_between_members_as_percent_of_their_mean_size": 37.8}}}, {"quantity": "the path's highest free energy above the separate reactants at 25 °C, in kJ/mol", "methods_and_checks": ["Each cluster is a free molecule, whose name gives the bond that breaks after a dash, or as atoms 1 and 2 of its SMILES, and one step's rate isn't a film's etch rate. The functionals' values are def2-TZVPD single points by PySCF 2.15.1, in SMD water unless another continuum is named, on B3LYP-D4's structures, which a learned potential proposed, and with B3LYP-D4's vibrations. Any CCSD(T) is Psi4 1.11's DLPNO, with MP2's correction to the basis limit and ωB97M-V's solvation. The separate reactants are the cluster alone, and the etchant with its waters, each at 1 mol/L but for water, which is pure. Every method's barrier is along the path whose top is the lowest found by ωB97M-V, though it may start from a minimum beside that path, and every method's highest free energy is on that same path, which needn't be the lowest by the other methods. These calculations missed their check against measurements. ωB97M-V's barriers are 13 kJ/mol (17%) off on average for molecules in water, and order 49 of 53 clearly different pairs rightly, but its differences are about as far off as the measured ones are large. Against films' etch rates it's 27 kJ/mol (30%) off for Si, Ge and their compounds, and 44 (54%) too low for metals' oxides. It orders only 24 of 35 clear pairs of films rightly, and wrongly makes nitride faster than silica in dilute HF, and Ge slower than Si in H₂O₂.", "In our oxidations by peroxides, ωB97M-V is on average 14 kJ/mol (about 12% of the barrier) above CCSD(T) at 100 highest saddles whose O–O is over 1.7 Å, by up to 49, but on average level with it at 292 shorter ones. So a barrier with a long O–O is probably too high, and its choice between two mechanisms with unlike O–O lengths is unreliable.", "The products' complex is the lowest oxidised form that was found, which may lie further steps beyond the last saddle."], "members": [{"member": "SiH₂(GeH₃)–GeH₃", "ωB97M-V": 70.4, "PBE0-D3(BJ)": 60.3, "r²SCAN-D4": 41.1, "LC-ωPBE-D3(BJ)": 100.0, "CCSD(T)": 58.9, "ωB97M-V in C-PCM": 61.4}, {"member": "Si(GeH₃)F₂–GeH₃", "ωB97M-V": 36.5, "PBE0-D3(BJ)": 40.6, "r²SCAN-D4": 34.9, "LC-ωPBE-D3(BJ)": 42.6, "ωB97M-V in C-PCM": 40.3}], "agreement": {"margin": 4.0, "all methods": {"on_each_member's_sign": {"agree": 2, "disagree": 0}, "on_each_pair's_order": {"agree": 1, "disagree": 0}}, "PBE0-D3(BJ) against ωB97M-V": {"on_each_member's_sign": {"agree": 2, "disagree": 0}, "on_each_pair's_order": {"agree": 1, "disagree": 0}, "mean_difference": -3.0, "mean_absolute_difference_as_percent_of_the_mean_size": 13.3, "mean_absolute_difference_in_changes_between_members_as_percent_of_their_mean_size": 41.9}, "r²SCAN-D4 against ωB97M-V": {"on_each_member's_sign": {"agree": 2, "disagree": 0}, "on_each_pair's_order": {"agree": 1, "disagree": 0}, "mean_difference": -15.5, "mean_absolute_difference_as_percent_of_the_mean_size": 28.9, "mean_absolute_difference_in_changes_between_members_as_percent_of_their_mean_size": 81.7}, "LC-ωPBE-D3(BJ) against ωB97M-V": {"on_each_member's_sign": {"agree": 2, "disagree": 0}, "on_each_pair's_order": {"agree": 1, "disagree": 0}, "mean_difference": 17.8, "mean_absolute_difference_as_percent_of_the_mean_size": 33.4, "mean_absolute_difference_in_changes_between_members_as_percent_of_their_mean_size": 69.3}, "ωB97M-V in C-PCM against ωB97M-V": {"on_each_member's_sign": {"agree": 2, "disagree": 0}, "on_each_pair's_order": {"agree": 1, "disagree": 0}, "mean_difference": -2.6, "mean_absolute_difference_as_percent_of_the_mean_size": 12.0, "mean_absolute_difference_in_changes_between_members_as_percent_of_their_mean_size": 37.8}}}]}